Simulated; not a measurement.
{"formula": "Mg4P6ON12", "space_group": "I-43m", "property": "band gap", "method": {"name": "HSE06, without phonons or spin–orbit coupling, but for the values that name the coupling", "program": "dft"}, "structure": {"cell": {"a": 8.091}, "sites": [["Mg", "8c", 0.1487, 0.1487, 0.1487], ["P", "12d", 0.25, 0.5, 0], ["O", "2a", 0, 0, 0], ["N", "24g", 0.139, 0.139, 0.4056]], "relaxed_in": "r²SCAN", "starting_structure": "a guess, made by putting other elements into another crystal's structure, and relaxing or resizing it with learned potentials"}, "values": {"band_gap_eV": 5.31, "gap_type": "indirect", "valence_top_at": "N", "conduction_bottom_at": "Γ", "least_direct_gap_eV": 5.56, "least_direct_gap_at": "Γ", "band_gap_with_spin_orbit_eV": 5.31}, "ground_state": {"method": "r²SCAN", "program": "dft", "energy_above_hull_meV_per_atom": 0, "band_gap_eV": 4.39, "magnetic_order": "none"}, "notes_on_the_results": {"notes": ["Spin–orbit coupling doesn't change the gap in r²SCAN on this structure, and so is taken not to change HSE06's."], "on_the_method": {"known_error": "In our tests on crystals other than halides to which it gave 4 to 6 eV, HSE06 missed 14 measured band gaps by 0.4 eV on average, nearly always too narrow, and 28 edges of absorption by as much, either way."}}, "run_times": {"this_property": ["HSE06 single point with band energies (23 atoms, 3×3×3 k-mesh, bands at 5 k-points): 32 s on 16 vCPUs (AMD EPYC).", "r²SCAN+SOC single point with band energies (23 atoms, 32 k-points, with a search for the band edges over many further k-points): 34 s on 16 vCPUs (AMD EPYC).", "Together these used 18 vCPU-minutes.", "Of these, the runs added for a study of the band edges with spin–orbit coupling (methods run: r²SCAN+SOC) used 9.1 vCPU-minutes.", "A calculation may also rest on runs that weren't added for it."]}}